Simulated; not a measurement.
{"formula": "YCd3P3", "space_group": "P6_3/mmc", "property": "band gap", "method": {"name": "HSE06, without phonons or spin–orbit coupling, but for the values that name the coupling", "program": "dft", "known_error": "In our tests on 150 semiconductors to which it gave 1 to 4 eV, HSE06 missed the measured gap by 0.3 eV on average, and was up to about 1 eV too narrow in ionic ones."}, "structure": {"cell": {"a": 4.234, "c": 20.951}, "sites": [["Y", "2a", 0, 0, 0], ["Cd", "2c", "1/3", "2/3", 0.25], ["Cd", "4f", "1/3", "2/3", 0.6261], ["P", "2d", "1/3", "2/3", 0.75], ["P", "4f", "1/3", "2/3", 0.0746]], "relaxed_in": "r²SCAN", "starting_structure": "a guess, made by putting other elements into another crystal's structure, and relaxing or resizing it with learned potentials"}, "values": {"band_gap_eV": 1.27, "gap_type": "indirect", "valence_top_at": "Γ", "conduction_bottom_at": "M", "least_direct_gap_eV": 1.53, "least_direct_gap_at": "Γ", "band_gap_with_spin_orbit_eV": 1.25}, "ground_state": {"method": "r²SCAN", "program": "dft", "energy_above_hull_meV_per_atom": 23, "band_gap_eV": 0.89, "magnetic_order": "none"}, "notes_on_the_results": {"notes": ["The gap with spin–orbit coupling is HSE06's, less the 0.02 eV that the coupling takes from the gap in r²SCAN on this structure."]}, "run_times": {"this_property": ["HSE06 single point with band energies (14 atoms, 98 k-points, bands at 2 k-points): 88 s on 16 vCPUs (Intel Xeon).", "r²SCAN+SOC single point with band energies (14 atoms, 98 k-points, with a search for the band edges over many further k-points): 20 s on 16 vCPUs (Intel Xeon).", "Together these used 29 vCPU-minutes.", "Of these, the runs added for a study of the band edges with spin–orbit coupling (methods run: r²SCAN+SOC) used 5.3 vCPU-minutes.", "A calculation may also rest on runs that weren't added for it."]}}